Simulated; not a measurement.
{"formula": "Ti4In3", "space_group": "P6/mmm", "property": "magnetic ground state among collinear orders", "method": {"name": "r²SCAN", "program": "dft", "known_error": "On metals with no moment on V to Ni or in an f shell in our tests, it told rightly whether a magnet has a net moment or is an antiferromagnet in 4 of 7, gave moments to 7 of 18 that have no magnetic order, and made weak magnets' moments several times too large. Its competing phases and elements may have used any of our builds. Put on one zero, their energies agreed within 0.13 meV per atom in nine of ten, but about one magnetic run in fifty ended in another state."}, "notes": ["The moments are spins alone, and a site's is that within a sphere whose radius is about 0.4 of its atom's shortest bond.", "A label such as Ti1 counts that element's sites, in the structure's order."], "caution": "Some of these results are doubtful; see the notes after them.", "structure": {"cell": {"a": 5.529, "c": 5.047}, "sites": [["Ti", "2c", "1/3", "2/3", 0], ["Ti", "2e", 0, 0, 0.2273], ["In", "3g", 0.5, 0, 0.5]], "relaxed_in": "r²SCAN", "starting_structure": "a guess, made by putting other elements into a known structure and scaling its cell"}, "values": {"magnetic_order": "antiferromagnetic", "kind_of_order_is_decided_in_this_method": false, "net_moment_μB_per_formula_unit": 0.0, "site_moments_μB": {"Ti1": [0.5, -0.5]}, "list_of_orders": [{"order": "the ground state's order (spins opposed in all of the Ti1–Ti1 pairs at 3.19 Å)", "energy_meV_per_magnetic_atom": -3.2}, {"order": "spins opposed in none of the Ti1–Ti1 pairs at 3.19 Å and all of the Ti1–Ti2 pairs at 3.38 Å", "energy_meV_per_magnetic_atom": -0.5}, {"order": "parallel spins (no moment on Ti)", "energy_meV_per_magnetic_atom": 0}]}, "ground_state": {"method": "r²SCAN", "program": "dft", "energy_above_hull_meV_per_atom": 170}, "notes_on_the_results": {"notes": ["By their coarse meshes of k-points, the list's energies can be several meV off.", "The magnetic order is undecided, since the lowest states are too close to rank with confidence. The values are for one of them. Spins are opposed in all of the Ti1–Ti1 pairs at 3.19 Å. The spins form alternating (100) layers, 1.6 to 3.2 Å apart. Only some starts reach its moments, and DFT often gives such a metal moments that the real one lacks, so this one's may not be real.", "This is the lowest state found from ten collinear starts. The list's distances and energies, per magnetic atom, are from rougher runs with fewer k-points, on the structure relaxed from parallel spins. With the two compared states relaxed and with the full k-points, this state lies 1.9 meV per magnetic atom below the state without moments. The list leaves out the state without moments, which lies at +1.4. The atoms that count as magnetic here are half of the Ti."]}}